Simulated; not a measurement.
{"material": "Cmcm CaTi₂O₄(001) on Pnnm InS(010)", "family": "metals on semiconductors and insulators", "design": {"substrate": "InS", "film": "CaTi2O4", "fit": 1}, "method": "One abrupt interface between two stoichiometric slabs in vacuum, at 0 K, with the film strained to the substrate. Indices are on the axes of each space group's standard setting. Each crystal was relaxed beforehand in r²SCAN+rVV10 in VASP. The learned potential PET-MAD ranked its faces and endings, and with D3 chose the arrangement, and but for magnetic metals and some other magnets set the film's thinning and inner displacements and each slab's far face, which DFT holds as they are. r²SCAN+rVV10 in our DFT code (PAW, 480 eV, dipole correction) relaxed up to 6 Å on each side of the interface, and the same atoms of each slab alone, for up to three pairs of endings. The values are those of the pair with the highest work of separation less the cost of its two cuts, which is the potential's less what the bare slabs gain in DFT. Band edges are those of the unstrained bulk crystals in HSE06, plus any spin–orbit shift from r²SCAN in VASP, lined up by the atoms' potentials in each slab's middle, and followed to the interface along any field there.", "check_against_measurements": {"summary": "The barriers were compared with published measurements on 249 pairs, whatever face was measured and with a pair's two barriers related by its measured gap, and were 0.45 eV off for electrons and 0.53 for holes (root mean square), with the largest misses on wide gaps. Their differences between two substrates under one metal beat predicting none, though for electrons only narrowly without the gaps of over 5 eV, but those between two metals on one substrate didn't: they were 0.44 eV off against 0.38, though 70% of those measured at 0.2 eV or more had the right sign. The works were compared with those of 62 pairs, mostly from liquid drops on ceramics or glass and then raised by 28% (the median by which the solid metals' calculated surface energies exceed their liquids' measured surface tensions), and were 0.76 J/m² too high on average, most of all on nitrides, SiC and diamond, and their differences were worse than predicting none (1.04 against 0.54 J/m²). The dipole is unchecked. Where two metals' barriers were calculated to differ by 0.65 eV or more, the measured difference was typically a third of that, so a ranking of metals is the calculation's, and may not hold in real contacts. The 25 electron barriers that were calculated at 0.6 eV or less, with 1.5 eV or more for holes, were 0.5 eV too low on average. About a fifth of the library was added after this comparison: most of its magnets, ordered alloys and semimetals, every crystal of over 24 atoms, and those with Pr, Nd or a noble gas. Eleven electron barriers with those metals, seven of them Cr's, were then 0.77 eV off, or 0.43 without Cr on BN, which was 2.2 eV too low. Three more were stopped unfinished.", "properties": {"electron barrier": {"bar": "missed, with an error in a change of substrate of 0.63 eV, against a bar of 0.40 and 1.31 for predicting no change", "least_change_taken_as_resolved": "0.65 eV"}, "hole barrier": {"bar": "missed, with an error in a change of substrate of 0.80 eV, against a bar of 0.40 and 1.71 for predicting no change", "least_change_taken_as_resolved": "0.8 eV"}}, "failed": {"a barrier's change between two metals on one substrate": "an error of 0.44 eV, against a bar of 0.40 and 0.38 for predicting no change", "work of separation": "an error in a change of 1.04 J/m², against a bar of 0.45 and 0.54 for predicting no change"}}, "known_limit": "Against measurements of liquid metals on crystals with a gap, this method's works of separation did worse than predicting no change. They are those of ideal, clean faces, and can be many times the measured ones, above all on diamond, SiC and nitrides.", "warnings": ["Nothing tests how far the two crystals would react in time, or whether this interface could be grown. Other faces, endings or oxygen contents can give very different values."], "caution": "Some of these results are doubtful; see the notes after them.", "substrate": {"formula": "InS", "space_group": "Pnnm", "lattice_lengths_A": [4.488, 10.7, 3.954], "face": "(010)", "cells_in_the_ending": 1, "outer_planes_before_relaxing": "S, In at 0.4 Å, In at 2.9 Å", "on_the_relaxed_bare_face": "each element's outermost atom lies at a depth of 0.0 Å for S and 1.0 Å for In", "hse06_gap_eV": 1.89, "r2scan_rvv10_gap_without_spin_orbit_coupling_eV": 1.48, "spin_orbit_coupling_included": true, "bare_ionisation_energy_eV": 6.91, "bare_electron_affinity_eV": 5.02}, "film": {"formula": "CaTi2O4", "space_group": "Cmcm", "lattice_lengths_A": [3.07, 9.7, 10.027], "face": "(001)", "cells_in_the_ending": 1, "outer_planes_before_relaxing": "CaO, O at 1.4 Å, Ti at 1.9 Å, O at 2.5 Å", "on_the_relaxed_bare_face": "each element's outermost atom lies at a depth of 0.0 Å for Ca, 0.1 Å for O and 1.8 Å for Ti", "note": "The lattice lengths are the unstrained crystal's, and the bare levels the strained film's.", "bare_work_function_eV": 2.83}, "fit": "6 cells of CaTi₂O₄(001) on 5 of InS(010), with [100] along [101], in 88.7 Å² and 226 atoms; the film is strained by +2.3% and −2.9% in the plane and +0.3% along its normal", "values": {"electron_barrier_eV": 0.81, "hole_barrier_eV": 1.07, "work_of_separation_J_per_m2": 1.85, "shortest_distance_across_A": 2.69, "interface_dipole_eV": -3.0}, "standard_errors": {}, "definitions": {"electron_barrier_eV": "The substrate's conduction edge less the Fermi level.", "hole_barrier_eV": "The Fermi level less the substrate's valence edge.", "work_of_separation_J_per_m2": "The energy to part the interface into two relaxed slabs, with the film still strained.", "shortest_distance_across_A": "The shortest distance between an atom of the substrate and one of the film.", "interface_dipole_eV": "How far joining raises the film's levels against the substrate's, from where a common vacuum level puts them."}, "search": ["the learned potential PET-MAD, with D3's dispersion, relaxed 32 placings of 2 pairs of endings, and has a work of separation of 1.66 J/m² for this one", "InS ends, before relaxing and in one cell of its face, in S, In at 0.4 Å, In at 2.9 Å", "CaTi₂O₄ ends, before relaxing and in one cell of its face, in CaO, O at 1.4 Å, Ti at 1.9 Å, O at 2.5 Å"], "other_endings": ["in the same DFT with CaTi₂O₄ ending in O, Ti at 0.4 Å, O at 1.1 Å, Ti at 1.7 Å, which ranks 0.45 J/m² behind: electron barrier 0.87 eV, hole barrier 1.02 eV, dipole −3.00 eV and work of separation 1.37 J/m², with a bare work function of 2.88 eV for CaTi₂O₄ and Ti–S nearest across (its joined cell's furthest atom, of S, moved 1.53 Å; less sure, for a rearranged joined cell)"], "bonding": "shortest distance across 2.69 Å (Ca–S, the film's atom first); contacts within 1.17 times their covalent radii and 0.7 Å of both atoms' shortest: Ca–S 11.3 per nm² at 2.69–2.94 Å, Ca–In 2.3 per nm² at 3.24–3.36 Å", "structure": {"cell_A": [[3.954, 4.488, 0.0], [-11.863, 8.975, 0.0], [0.0, 0.0, 56.0]], "symbols": "S In In S S In In S S In In S S In In S S In In S S In In S S In In S S In In S S In In S S In In S S In In S S In In S S In In S S In In S S In In S S In In S S In In S S In In S S In In S S In In S S In In S S In In S S In In S S In In S S In In S O Ti O Ti O Ca O O Ti O Ti O Ca O O Ti O Ti O Ca O O Ti O Ti O Ca O O Ti O Ti O Ca O O Ti O Ti O Ca O O Ti O Ti O Ca O O Ti O Ti O Ca O O Ti O Ti O Ca O O Ti O Ti O Ca O O Ti O Ti O Ca O O Ti O Ti O Ca O O Ti O Ti O Ca O O Ti O Ti O Ca O O Ti O Ti O Ca O O Ti O Ti O Ca O O Ti O Ti O Ca O O Ti O Ti O Ca O", "substrate_atoms": 100, "positions_from_the_learned_potential_A": [[-5.95, 10.81, 7.17], [-7.93, 9.76, 8.16], [-7.91, 12.9, 10.59], [-5.93, 11.3, 10.92], [-7.91, 9.06, 13.02], [-5.93, 10.66, 13.38], [-5.93, 11.78, 15.93], [-7.91, 13.38, 16.29], [-5.93, 11.13, 18.37], [-7.91, 9.54, 18.73], [-7.91, 12.9, 21.28], [-5.93, 11.3, 21.64], [-7.91, 9.06, 23.72], [-5.93, 10.66, 24.08], [-5.93, 11.78, 26.63], [-7.91, 13.38, 26.99], [-5.99, 11.19, 29.2], [-7.91, 9.46, 29.35], [-7.54, 12.54, 31.45], [-9.78, 7.63, 33.18], [-1.99, 6.33, 7.17], [-3.97, 5.27, 8.16], [-3.95, 8.41, 10.59], [-1.98, 6.82, 10.92], [-3.95, 4.57, 13.02], [-1.98, 6.17, 13.38], [-1.98, 7.29, 15.93], [-3.95, 8.89, 16.29], [-1.98, 6.65, 18.37], [-3.95, 5.05, 18.73], [-3.95, 8.42, 21.28], [-1.98, 6.82, 21.64], [-3.95, 4.57, 23.72], [-1.98, 6.17, 24.08], [-1.98, 7.29, 26.63], [-3.95, 8.89, 26.99], [-1.99, 6.5, 29.39], [-3.93, 4.91, 29.44], [-4.3, 7.98, 31.36], [-2.65, 7.78, 33.17], [-5.95, 6.33, 7.17], [-3.97, 9.76, 8.16], [-7.91, 8.41, 10.59], [-5.93, 6.82, 10.92], [-3.95, 9.06, 13.02], [-5.93, 6.17, 13.38], [-5.93, 7.29, 15.93], [-7.91, 8.89, 16.29], [-5.93, 6.65, 18.37], [-3.95, 9.54, 18.73], [-7.91, 8.42, 21.28], [-5.93, 6.82, 21.64], [-3.95, 9.06, 23.72], [-5.93, 6.17, 24.08], [-5.93, 7.29, 26.63], [-7.91, 8.89, 26.99], [-5.86, 6.63, 29.13], [-3.95, 9.72, 29.33], [-7.95, 8.76, 31.99], [-6.18, 7.13, 32.69], [-9.9, 10.81, 7.17], [-0.02, 0.79, 8.16], [0.0, 3.92, 10.59], [1.98, 2.33, 10.92], [-0.0, 0.08, 13.02], [-9.89, 10.66, 13.38], [1.98, 2.8, 15.93], [0.0, 4.4, 16.29], [-9.89, 11.13, 18.37], [-0.0, 0.56, 18.73], [-0.0, 3.93, 21.28], [1.98, 2.33, 21.64], [-0.0, 0.08, 23.72], [-9.89, 10.66, 24.08], [1.98, 2.8, 26.63], [0.0, 4.4, 26.99], [-9.83, 11.14, 29.11], [-0.05, 0.76, 29.33], [-0.08, 3.74, 32.34], [-9.04, 11.05, 32.72], [-1.99, 1.84, 7.17], [-0.02, 5.27, 8.16], [-3.95, 3.92, 10.59], [-1.98, 2.33, 10.92], [-0.0, 4.57, 13.02], [-1.98, 1.68, 13.38], [-1.98, 2.8, 15.93], [-3.95, 4.4, 16.29], [-1.98, 2.16, 18.37], [-0.0, 5.05, 18.73], [-3.95, 3.93, 21.28], [-1.98, 2.33, 21.64], [-0.0, 4.57, 23.72], [-1.98, 1.68, 24.08], [-1.98, 2.8, 26.63], [-3.95, 4.4, 26.99], [-2.07, 2.16, 29.12], [0.08, 4.62, 29.56], [-0.7, 7.73, 31.57], [0.87, 6.25, 32.79], [0.59, 4.44, 48.83], [-1.25, 4.08, 48.23], [-3.2, 3.86, 47.76], [1.46, 3.61, 47.19], [-0.58, 3.46, 46.62], [-0.45, 5.38, 45.24], [1.88, 3.22, 45.29], [-0.6, 3.47, 43.86], [1.43, 3.64, 43.44], [-3.26, 3.93, 42.78], [-1.36, 4.22, 42.12], [0.67, 4.38, 41.7], [0.49, 2.49, 40.27], [-1.82, 4.64, 40.27], [0.62, 4.42, 38.88], [-1.37, 4.21, 38.43], [-3.31, 3.98, 37.93], [1.4, 3.66, 37.11], [-0.63, 3.5, 36.68], [-0.46, 5.48, 35.18], [1.91, 3.14, 35.51], [-6.66, 11.17, 48.83], [-8.5, 10.82, 48.23], [1.42, 1.62, 47.76], [-5.79, 10.34, 47.19], [-7.83, 10.19, 46.62], [-7.7, 12.11, 45.24], [-5.37, 9.95, 45.29], [-7.85, 10.2, 43.86], [-5.82, 10.37, 43.44], [1.35, 1.69, 42.78], [-8.61, 10.95, 42.12], [-6.58, 11.11, 41.7], [-6.76, 9.22, 40.27], [-9.07, 11.37, 40.27], [-6.62, 11.13, 38.85], [-8.61, 10.93, 38.43], [1.3, 1.72, 37.89], [-5.81, 10.38, 37.06], [-7.87, 10.23, 36.64], [-7.78, 12.14, 35.16], [-5.19, 9.84, 35.49], [-2.04, 8.93, 48.83], [-3.88, 8.57, 48.23], [-5.83, 8.35, 47.76], [-1.17, 8.1, 47.19], [-3.21, 7.95, 46.62], [-7.04, 5.38, 45.24], [-0.76, 7.7, 45.29], [-3.24, 7.96, 43.86], [-1.21, 8.13, 43.44], [-5.9, 8.42, 42.78], [-4.0, 8.71, 42.12], [-1.97, 8.87, 41.7], [-2.15, 6.98, 40.27], [-4.46, 9.13, 40.27], [-2.01, 8.91, 38.87], [-3.99, 8.7, 38.42], [-5.93, 8.46, 37.89], [-1.21, 8.17, 37.08], [-3.22, 7.99, 36.67], [-7.0, 5.48, 35.0], [-0.57, 7.65, 35.53], [-1.38, 2.2, 48.83], [0.73, 6.33, 48.23], [-1.22, 6.1, 47.76], [-0.51, 1.37, 47.19], [1.4, 5.71, 46.62], [-2.42, 3.14, 45.24], [-0.1, 0.97, 45.29], [1.38, 5.72, 43.86], [-0.55, 1.4, 43.44], [-1.28, 6.17, 42.78], [0.62, 6.46, 42.12], [-1.31, 2.14, 41.7], [2.47, 4.74, 40.27], [0.16, 6.88, 40.27], [-1.35, 2.16, 38.86], [0.62, 6.46, 38.44], [-1.32, 6.22, 37.88], [-0.56, 1.4, 37.08], [1.36, 5.75, 36.68], [-2.33, 3.12, 35.09], [-0.06, 0.89, 35.45], [-8.63, 8.93, 48.83], [-10.47, 8.57, 48.23], [3.39, 3.86, 47.76], [-7.76, 8.1, 47.19], [-9.81, 7.95, 46.62], [-9.67, 9.87, 45.24], [-7.35, 7.7, 45.29], [-9.83, 7.96, 43.86], [-7.8, 8.13, 43.44], [3.33, 3.93, 42.78], [-10.59, 8.71, 42.12], [-8.56, 8.87, 41.7], [-8.74, 6.98, 40.27], [-11.05, 9.13, 40.27], [-8.6, 8.91, 38.87], [-10.59, 8.69, 38.43], [3.28, 3.96, 37.88], [-7.8, 8.15, 37.09], [-9.85, 7.99, 36.67], [-9.74, 9.89, 35.13], [-7.21, 7.63, 35.53], [-4.02, 6.68, 48.83], [-5.86, 6.33, 48.23], [-7.81, 6.1, 47.76], [-3.15, 5.85, 47.19], [-5.19, 5.71, 46.62], [-5.06, 7.63, 45.24], [-2.73, 5.46, 45.29], [-5.21, 5.72, 43.86], [-3.18, 5.88, 43.44], [-7.87, 6.17, 42.78], [-5.97, 6.46, 42.12], [-3.95, 6.63, 41.7], [-4.12, 4.74, 40.27], [-6.44, 6.88, 40.27], [-3.98, 6.66, 38.85], [-5.97, 6.46, 38.43], [-7.92, 6.23, 37.91], [-3.18, 5.88, 37.08], [-5.23, 5.75, 36.64], [-4.99, 7.66, 35.17], [-2.63, 5.33, 35.49]], "relaxed_positions_A": [[-5.95, 10.81, 7.17], [-7.93, 9.76, 8.16], [-7.91, 12.9, 10.59], [-5.93, 11.3, 10.92], [-7.91, 9.06, 13.02], [-5.93, 10.66, 13.38], [-5.93, 11.78, 15.93], [-7.91, 13.38, 16.29], [-5.93, 11.13, 18.37], [-7.91, 9.54, 18.73], [-7.91, 12.9, 21.28], [-5.93, 11.3, 21.64], [-7.91, 9.06, 23.72], [-5.93, 10.66, 24.08], [-5.93, 11.78, 26.63], [-7.91, 13.38, 26.99], [-5.97, 11.1, 29.16], [-8.01, 9.31, 29.45], [-7.1, 12.58, 31.3], [-9.41, 7.76, 33.13], [-1.99, 6.33, 7.17], [-3.97, 5.27, 8.16], [-3.95, 8.41, 10.59], [-1.98, 6.82, 10.92], [-3.95, 4.57, 13.02], [-1.98, 6.17, 13.38], [-1.98, 7.29, 15.93], [-3.95, 8.89, 16.29], [-1.98, 6.65, 18.37], [-3.95, 5.05, 18.73], [-3.95, 8.42, 21.28], [-1.98, 6.82, 21.64], [-3.95, 4.57, 23.72], [-1.98, 6.17, 24.08], [-1.98, 7.29, 26.63], [-3.95, 8.89, 26.99], [-1.99, 6.56, 29.13], [-3.92, 4.94, 29.44], [-4.67, 8.25, 31.73], [-2.72, 7.47, 33.17], [-5.95, 6.33, 7.17], [-3.97, 9.76, 8.16], [-7.91, 8.41, 10.59], [-5.93, 6.82, 10.92], [-3.95, 9.06, 13.02], [-5.93, 6.17, 13.38], [-5.93, 7.29, 15.93], [-7.91, 8.89, 16.29], [-5.93, 6.65, 18.37], [-3.95, 9.54, 18.73], [-7.91, 8.42, 21.28], [-5.93, 6.82, 21.64], [-3.95, 9.06, 23.72], [-5.93, 6.17, 24.08], [-5.93, 7.29, 26.63], [-7.91, 8.89, 26.99], [-5.93, 6.6, 29.08], [-3.92, 9.52, 29.42], [-7.39, 9.08, 32.2], [-5.73, 6.12, 32.66], [-9.9, 10.81, 7.17], [-0.02, 0.79, 8.16], [0.0, 3.92, 10.59], [1.98, 2.33, 10.92], [0.0, 0.08, 13.02], [-9.89, 10.66, 13.38], [1.98, 2.8, 15.93], [0.0, 4.4, 16.29], [-9.89, 11.13, 18.37], [0.0, 0.56, 18.73], [0.0, 3.93, 21.28], [1.98, 2.33, 21.64], [0.0, 0.08, 23.72], [-9.89, 10.66, 24.08], [1.98, 2.8, 26.63], [0.0, 4.4, 26.99], [-9.82, 11.21, 29.06], [-0.01, 0.8, 29.33], [-0.01, 3.93, 32.24], [-8.82, 11.28, 32.62], [-1.99, 1.84, 7.17], [-0.02, 5.27, 8.16], [-3.95, 3.92, 10.59], [-1.98, 2.33, 10.92], [0.0, 4.57, 13.02], [-1.98, 1.68, 13.38], [-1.98, 2.8, 15.93], [-3.95, 4.4, 16.29], [-1.98, 2.16, 18.37], [0.0, 5.05, 18.73], [-3.95, 3.93, 21.28], [-1.98, 2.33, 21.64], [0.0, 4.57, 23.72], [-1.98, 1.68, 24.08], [-1.98, 2.8, 26.63], [-3.95, 4.4, 26.99], [-2.06, 2.18, 29.1], [0.01, 4.83, 29.51], [-0.72, 8.36, 31.91], [0.88, 6.52, 32.71], [0.67, 4.43, 48.79], [-1.17, 4.07, 48.2], [-3.12, 3.85, 47.73], [1.54, 3.6, 47.16], [-0.5, 3.45, 46.59], [-0.37, 5.37, 45.21], [1.95, 3.21, 45.25], [-0.53, 3.46, 43.82], [1.5, 3.63, 43.4], [-3.19, 3.92, 42.74], [-1.29, 4.21, 42.09], [0.74, 4.37, 41.67], [0.56, 2.48, 40.23], [-1.75, 4.63, 40.23], [0.7, 4.42, 38.84], [-1.28, 4.21, 38.41], [-3.25, 3.98, 37.93], [1.48, 3.69, 37.02], [-0.51, 3.5, 36.64], [-0.39, 5.55, 35.01], [2.09, 3.13, 35.5], [-6.58, 11.16, 48.79], [-8.42, 10.8, 48.2], [1.49, 1.61, 47.73], [-5.71, 10.33, 47.16], [-7.75, 10.18, 46.59], [-7.62, 12.1, 45.21], [-5.3, 9.94, 45.25], [-7.78, 10.19, 43.82], [-5.75, 10.36, 43.4], [1.43, 1.68, 42.74], [-8.54, 10.94, 42.09], [-6.51, 11.1, 41.67], [-6.69, 9.21, 40.23], [-9.0, 11.36, 40.23], [-6.56, 11.13, 38.81], [-8.52, 10.93, 38.4], [1.39, 1.74, 37.87], [-5.74, 10.35, 37.0], [-7.78, 10.21, 36.58], [-7.58, 12.13, 35.0], [-5.13, 9.73, 35.48], [-1.97, 8.92, 48.79], [-3.81, 8.56, 48.2], [-5.76, 8.34, 47.73], [-1.1, 8.09, 47.16], [-3.14, 7.94, 46.59], [-6.96, 5.37, 45.21], [-0.68, 7.69, 45.25], [-3.16, 7.95, 43.82], [-1.13, 8.12, 43.4], [-5.82, 8.41, 42.74], [-3.92, 8.7, 42.09], [-1.9, 8.86, 41.67], [-2.07, 6.97, 40.23], [-4.38, 9.12, 40.23], [-1.95, 8.91, 38.84], [-3.93, 8.69, 38.4], [-5.89, 8.46, 37.88], [-1.13, 8.16, 37.06], [-3.14, 7.95, 36.65], [-6.91, 5.31, 34.95], [-0.46, 7.68, 35.53], [-1.31, 2.19, 48.79], [0.8, 6.32, 48.2], [-1.15, 6.09, 47.73], [-0.44, 1.36, 47.16], [1.47, 5.69, 46.59], [-2.35, 3.13, 45.21], [-0.02, 0.96, 45.25], [1.45, 5.71, 43.82], [-0.47, 1.39, 43.4], [-1.21, 6.16, 42.74], [0.69, 6.45, 42.09], [-1.24, 2.13, 41.67], [2.54, 4.73, 40.23], [0.23, 6.87, 40.23], [-1.27, 2.16, 38.82], [0.7, 6.46, 38.41], [-1.25, 6.23, 37.88], [-0.45, 1.38, 37.04], [1.45, 5.74, 36.62], [-2.17, 3.1, 35.02], [0.09, 0.88, 35.43], [-8.56, 8.92, 48.79], [-10.4, 8.56, 48.2], [3.47, 3.85, 47.73], [-7.69, 8.09, 47.16], [-9.73, 7.94, 46.59], [-9.6, 9.86, 45.21], [-7.27, 7.69, 45.25], [-9.75, 7.95, 43.82], [-7.72, 8.12, 43.4], [3.4, 3.92, 42.74], [-10.51, 8.7, 42.09], [-8.49, 8.86, 41.67], [-8.66, 6.97, 40.23], [-10.98, 9.12, 40.23], [-8.53, 8.91, 38.82], [-10.51, 8.69, 38.39], [3.35, 3.97, 37.87], [-7.73, 8.13, 36.99], [-9.75, 7.97, 36.62], [-9.6, 9.93, 34.96], [-7.1, 7.54, 35.48], [-3.94, 6.67, 48.79], [-5.79, 6.32, 48.2], [-7.74, 6.09, 47.73], [-3.08, 5.84, 47.16], [-5.12, 5.69, 46.59], [-4.99, 7.62, 45.21], [-2.66, 5.45, 45.25], [-5.14, 5.71, 43.82], [-3.11, 5.87, 43.4], [-7.8, 6.16, 42.74], [-5.9, 6.45, 42.09], [-3.87, 6.62, 41.67], [-4.05, 4.73, 40.23], [-6.36, 6.87, 40.23], [-3.92, 6.65, 38.84], [-5.9, 6.45, 38.4], [-7.86, 6.22, 37.88], [-3.1, 5.87, 37.06], [-5.15, 5.72, 36.64], [-4.89, 7.5, 35.01], [-2.52, 5.29, 35.51]], "largest_force_eV_per_A": 0.055}, "notes_on_the_results": {"warnings": ["The joined cell has rearranged, moving an atom of S in InS by 1.3 Å, and another search could end elsewhere."]}, "run_times": ["structure search with the learned potential PET-MAD and D3 (226 atoms): 363 s on 16 vCPUs (Intel Xeon).", "r²SCAN+rVV10 potentials and edges of a bulk crystal in our DFT code (8 atoms): 10 s on 16 vCPUs (Intel Xeon).", "HSE06 band edges of a bulk crystal in our DFT code (8 atoms): 8 s on 16 vCPUs (AMD EPYC).", "r²SCAN+rVV10 relaxation of a slab in our DFT code, 3 runs (100 to 226 atoms): 194 to 3,706 s each on 16 vCPUs (AMD EPYC, Intel Xeon).", "r²SCAN+rVV10 single point of a slab in our DFT code (226 atoms): 318 s on 60 vCPUs (AMD EPYC).", "r²SCAN+rVV10 single point of a slab in our DFT code (100 atoms): 236 s on 16 vCPUs (Intel Xeon).", "r²SCAN+rVV10 relaxation of a slab in our DFT code, 3 runs (126 to 226 atoms): 1,137 to 11,957 s each on 16 vCPUs (Intel Xeon).", "r²SCAN+rVV10 single point of a slab in our DFT code, 2 runs (126 atoms): 499 to 676 s each on 16 vCPUs (Intel Xeon).", "r²SCAN+rVV10 single point of a slab in our DFT code (226 atoms): 1,228 s on 60 vCPUs (Intel Xeon)."]}